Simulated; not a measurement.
{"material": "P4₂/nmc HfO₂(101) on F-43m AgI(110)", "family": "junctions of semiconductors and insulators", "design": {"substrate": "AgI", "film": "HfO2 P4_2/nmc", "fit": 1}, "method": "One abrupt interface between two stoichiometric slabs in vacuum, at 0 K, with the film strained to the substrate. Indices are on the axes of each space group's standard setting. Each crystal was relaxed beforehand in r²SCAN+rVV10 in VASP. The learned potential PET-MAD ranked its faces and endings, and with D3 chose the arrangement, and but for magnetic metals and some other magnets set the film's thinning and inner displacements and each slab's far face, which DFT holds as they are. r²SCAN+rVV10 in our DFT code (PAW, 480 eV, dipole correction) relaxed up to 6 Å on each side of the interface, and the same atoms of each slab alone, for up to three pairs of endings. The values are those of the pair with the highest work of separation less the cost of its two cuts, which is the potential's less what the bare slabs gain in DFT. Band edges are those of the unstrained bulk crystals in HSE06, plus any spin–orbit shift from r²SCAN in VASP, lined up by the atoms' potentials in each slab's middle, and followed to the interface along any field there.", "check_against_measurements": {"summary": "The valence offsets were compared with published measurements on 103 pairs, whatever face was measured, and the conduction offsets on 40, many of them derived from measured gaps. They were 0.91 and 0.93 eV off (root mean square). Half of the valence offsets were within 0.38 eV, but 19 missed by over 1 eV, and the worst by 3.9 eV. Sorted afterwards, those with a face that is said to be made neutral by a partly filled plane, or with a warning of a field, did no better than predicting no change, and those with a gap of over 6 eV were about 1.2 eV off. The work and the dipole are unchecked. About a fifth of the library was added after this comparison: most of its magnets, ordered alloys and semimetals, every crystal of over 24 atoms, and those with Pr, Nd or a noble gas.", "properties": {"valence offset": {"bar": "missed, with a mean error in a change of 0.92 eV, against a bar of 0.35 and 1.76 for predicting no change", "least_change_taken_as_resolved": "0.95 eV"}, "conduction offset": {"bar": "missed, with a mean error in a change of 0.70 eV, against a bar of 0.35 and 1.42 for predicting no change", "least_change_taken_as_resolved": "0.95 eV"}}}, "known_limit": "Our DFT code often warns that a k-mesh, which is shifted off Γ, lacks the crystal's symmetry. For 107 bulk crystals with that warning, the HSE06 gaps were within 0.1 eV of VASP's. Its effect on the slabs is untested.", "warnings": ["Nothing tests how far the two crystals would react in time, or whether this interface could be grown. Other faces, endings or oxygen contents can give very different values."], "caution": "Some of these results are doubtful; see the notes after them.", "substrate": {"formula": "AgI", "space_group": "F-43m", "lattice_lengths_A": [6.512, 6.512, 6.512], "face": "(110)", "cells_in_the_ending": 1, "outer_planes_before_relaxing": "AgI, AgI at 2.3 Å", "on_the_relaxed_bare_face": "each element's outermost atom lies at a depth of 0.0 Å for I and 1.3 Å for Ag", "hse06_gap_eV": 2.28, "r2scan_rvv10_gap_without_spin_orbit_coupling_eV": 1.75, "spin_orbit_coupling_included": true, "bare_ionisation_energy_eV": 6.19, "bare_electron_affinity_eV": 3.91}, "film": {"formula": "HfO2", "space_group": "P4_2/nmc", "lattice_lengths_A": [3.564, 3.564, 5.152], "face": "(101)", "cells_in_the_ending": 1, "outer_planes_before_relaxing": "O₂, Hf₂ at 0.9 Å, O₂ at 1.6 Å, O₂ at 3.1 Å", "on_the_relaxed_bare_face": "each element's outermost atom lies at a depth of 0.0 Å for O and 0.8 Å for Hf", "note": "The lattice lengths are the unstrained crystal's, and the bare levels the strained film's.", "hse06_gap_eV": 6.3, "r2scan_rvv10_gap_without_spin_orbit_coupling_eV": 5.16, "spin_orbit_coupling_included": true, "bare_ionisation_energy_eV": 8.56, "bare_electron_affinity_eV": 2.26}, "fit": "4 cells of HfO₂(101) on 3 of AgI(110), with [10-1] along [001], in 90.0 Å² and 216 atoms; the film is strained by +4.0% and −3.1% in the plane and −0.1% along its normal", "values": {"valence_offset_eV": -2.71, "conduction_offset_eV": 1.32, "work_of_separation_J_per_m2": 0.33, "shortest_distance_across_A": 2.31, "interface_dipole_eV": -0.33, "alignment": "straddling (type I), with the lower conduction edge in AgI and the higher valence edge in AgI"}, "standard_errors": {}, "definitions": {"valence_offset_eV": "The film's valence edge less the substrate's.", "conduction_offset_eV": "The film's conduction edge less the substrate's.", "work_of_separation_J_per_m2": "The energy to part the interface into two relaxed slabs, with the film still strained.", "shortest_distance_across_A": "The shortest distance between an atom of the substrate and one of the film.", "interface_dipole_eV": "How far joining raises the film's levels against the substrate's, from where a common vacuum level puts them."}, "search": ["the learned potential PET-MAD, with D3's dispersion, relaxed 32 placings, and has a work of separation of 0.34 J/m² for this one", "AgI ends, before relaxing and in one cell of its face, in AgI, AgI at 2.3 Å", "HfO₂ ends, before relaxing and in one cell of its face, in O₂, Hf₂ at 0.9 Å, O₂ at 1.6 Å, O₂ at 3.1 Å"], "other_endings": [], "bonding": "shortest distance across 2.31 Å (O–Ag, the film's atom first); contacts within 1.17 times their covalent radii and 0.7 Å of both atoms' shortest: O–Ag 3.3 per nm² at 2.31–2.44 Å, Hf–I 2.2 per nm² at 3.23 Å", "structure": {"cell_A": [[0.0, 6.512, 0.0], [-13.815, 0.0, 0.0], [0.0, 0.0, 51.2]], "symbols": "Ag I Ag I Ag I Ag I Ag I Ag I Ag I Ag I Ag I Ag I Ag I Ag I Ag I Ag I Ag I Ag I Ag I Ag I Ag I Ag I Ag I Ag I Ag I Ag I O O Hf Hf O O O O Hf Hf O O O O Hf Hf O O O O Hf Hf O O O O Hf Hf O O O O Hf Hf O O O O Hf Hf O O O O Hf Hf O O O O Hf Hf O O O O Hf Hf O O O O Hf Hf O O O O Hf Hf O O O O Hf Hf O O O O Hf Hf O O O O Hf Hf O O O O Hf Hf O O O O Hf Hf O O O O Hf Hf O O O O Hf Hf O O O O Hf Hf O O O O Hf Hf O O O O Hf Hf O O O O Hf Hf O O O O Hf Hf O O O O Hf Hf O O O O Hf Hf O O O O Hf Hf O O O O Hf Hf O O", "substrate_atoms": 48, "positions_from_the_learned_potential_A": [[-7.34, 2.56, 8.1], [-9.6, 1.72, 6.77], [-8.94, 0.2, 9.0], [-6.73, 5.03, 9.28], [-6.91, 3.26, 11.48], [-9.21, 1.63, 11.48], [-9.21, 0.0, 13.78], [-6.91, 4.88, 13.78], [-6.91, 3.26, 16.08], [-9.21, 1.63, 16.08], [-9.21, 0.0, 18.39], [-6.91, 4.88, 18.39], [-7.04, 3.23, 20.69], [-9.24, 1.53, 20.77], [-9.18, 6.35, 23.07], [-6.72, 4.94, 22.89], [-2.74, 2.56, 8.1], [-5.0, 1.72, 6.77], [-4.33, 0.2, 9.0], [-2.12, 5.03, 9.28], [-2.3, 3.26, 11.48], [-4.6, 1.63, 11.48], [-4.6, 0.0, 13.78], [-2.3, 4.88, 13.78], [-2.3, 3.26, 16.08], [-4.6, 1.63, 16.08], [-4.6, 0.0, 18.39], [-2.3, 4.88, 18.39], [-2.2, 3.22, 20.69], [-4.62, 1.76, 20.57], [-4.63, 0.44, 22.93], [-2.51, 4.94, 22.88], [-11.95, 2.56, 8.1], [-0.4, 1.72, 6.77], [-13.54, 0.2, 9.0], [-11.33, 5.03, 9.28], [-11.51, 3.26, 11.48], [0.0, 1.63, 11.48], [0.0, 0.0, 13.78], [-11.51, 4.88, 13.78], [-11.51, 3.26, 16.08], [0.0, 1.63, 16.08], [0.0, 0.0, 18.39], [-11.51, 4.88, 18.39], [-11.53, 3.15, 20.6], [-13.81, 1.53, 20.78], [-0.04, 6.33, 23.07], [-11.51, 4.8, 22.85], [-2.88, 0.92, 44.43], [-1.15, 4.71, 44.4], [-1.16, 1.96, 43.5], [-2.88, 5.46, 43.67], [-2.88, 3.07, 43.05], [-1.15, 0.17, 42.64], [-2.88, 5.15, 41.58], [-1.16, 2.34, 41.34], [-1.16, 6.36, 40.61], [-2.88, 3.27, 40.77], [-2.88, 0.78, 40.09], [-1.16, 4.47, 39.8], [-2.88, 2.92, 38.67], [-1.16, 0.14, 38.35], [-1.16, 4.21, 37.74], [-2.88, 1.05, 37.8], [-2.88, 5.12, 37.19], [-1.16, 2.34, 36.87], [-2.88, 0.81, 35.74], [-1.16, 4.54, 35.42], [-1.16, 2.1, 34.81], [-2.88, 5.46, 34.87], [-2.88, 3.01, 34.26], [-1.16, 0.23, 33.94], [-2.88, 5.21, 32.81], [-1.16, 2.43, 32.5], [-1.16, 6.5, 31.88], [-2.88, 3.35, 31.95], [-2.88, 0.91, 31.33], [-1.16, 4.64, 31.01], [-2.9, 3.08, 29.89], [-1.17, 0.23, 29.55], [-1.17, 4.32, 28.94], [-2.88, 1.21, 29.04], [-2.89, 5.13, 28.26], [-1.19, 2.44, 28.12], [-2.86, 0.81, 27.01], [-1.13, 4.51, 26.54], [-1.13, 2.13, 26.04], [-2.87, 5.54, 26.07], [-2.87, 2.81, 25.31], [-1.04, 0.22, 25.2], [-6.33, 0.92, 44.43], [-4.61, 4.71, 44.4], [-4.61, 1.96, 43.5], [-6.34, 5.46, 43.67], [-6.34, 3.07, 43.05], [-4.61, 0.17, 42.64], [-6.33, 5.15, 41.58], [-4.61, 2.34, 41.34], [-4.61, 6.36, 40.61], [-6.34, 3.27, 40.77], [-6.34, 0.78, 40.09], [-4.61, 4.47, 39.8], [-6.34, 2.92, 38.67], [-4.61, 0.14, 38.35], [-4.61, 4.21, 37.74], [-6.34, 1.05, 37.8], [-6.34, 5.12, 37.19], [-4.61, 2.34, 36.87], [-6.34, 0.81, 35.74], [-4.61, 4.54, 35.42], [-4.61, 2.1, 34.81], [-6.34, 5.46, 34.87], [-6.34, 3.01, 34.26], [-4.61, 0.23, 33.94], [-6.34, 5.21, 32.81], [-4.61, 2.43, 32.5], [-4.61, 6.5, 31.88], [-6.34, 3.35, 31.95], [-6.34, 0.91, 31.33], [-4.61, 4.64, 31.01], [-6.32, 3.08, 29.89], [-4.61, 0.21, 29.53], [-4.61, 4.32, 28.95], [-6.33, 1.21, 29.04], [-6.33, 5.13, 28.26], [-4.61, 2.42, 28.1], [-6.36, 0.81, 27.01], [-4.61, 4.51, 26.47], [-4.61, 2.12, 26.03], [-6.36, 5.54, 26.07], [-6.34, 2.8, 25.3], [-4.61, 0.22, 25.17], [-9.79, 0.92, 44.43], [-8.06, 4.71, 44.4], [-8.06, 1.96, 43.5], [-9.79, 5.46, 43.67], [-9.79, 3.07, 43.05], [-8.06, 0.17, 42.64], [-9.79, 5.15, 41.58], [-8.06, 2.34, 41.34], [-8.06, 6.36, 40.61], [-9.79, 3.27, 40.77], [-9.79, 0.78, 40.09], [-8.06, 4.47, 39.8], [-9.79, 2.92, 38.67], [-8.06, 0.14, 38.35], [-8.06, 4.21, 37.74], [-9.79, 1.05, 37.8], [-9.79, 5.12, 37.19], [-8.06, 2.34, 36.87], [-9.79, 0.81, 35.74], [-8.06, 4.54, 35.42], [-8.06, 2.1, 34.81], [-9.79, 5.46, 34.87], [-9.79, 3.01, 34.26], [-8.06, 0.23, 33.94], [-9.79, 5.21, 32.81], [-8.06, 2.43, 32.5], [-8.06, 6.5, 31.88], [-9.79, 3.35, 31.95], [-9.79, 0.91, 31.33], [-8.06, 4.64, 31.01], [-9.78, 3.1, 29.89], [-8.05, 0.23, 29.55], [-8.05, 4.32, 28.94], [-9.79, 1.22, 29.09], [-9.79, 5.2, 28.32], [-8.03, 2.44, 28.12], [-9.76, 0.91, 27.08], [-8.09, 4.51, 26.53], [-8.09, 2.13, 26.04], [-9.82, 5.63, 26.18], [-9.8, 2.83, 25.26], [-8.18, 0.22, 25.2], [-13.24, 0.92, 44.43], [-11.51, 4.71, 44.4], [-11.52, 1.96, 43.5], [-13.24, 5.46, 43.67], [-13.24, 3.07, 43.05], [-11.51, 0.17, 42.64], [-13.24, 5.15, 41.58], [-11.52, 2.34, 41.34], [-11.52, 6.36, 40.61], [-13.24, 3.27, 40.77], [-13.24, 0.78, 40.09], [-11.52, 4.47, 39.8], [-13.24, 2.92, 38.67], [-11.52, 0.14, 38.35], [-11.52, 4.21, 37.74], [-13.24, 1.05, 37.8], [-13.24, 5.12, 37.19], [-11.52, 2.34, 36.87], [-13.24, 0.81, 35.74], [-11.52, 4.54, 35.42], [-11.52, 2.1, 34.81], [-13.24, 5.46, 34.87], [-13.24, 3.01, 34.26], [-11.52, 0.23, 33.94], [-13.24, 5.21, 32.81], [-11.52, 2.43, 32.5], [-11.52, 6.5, 31.88], [-13.24, 3.35, 31.95], [-13.24, 0.91, 31.33], [-11.52, 4.64, 31.01], [-13.25, 3.09, 29.89], [-11.52, 0.25, 29.57], [-11.52, 4.31, 28.94], [-13.25, 1.22, 29.09], [-13.25, 5.2, 28.32], [-11.52, 2.43, 28.14], [-13.27, 0.91, 27.08], [-11.52, 4.49, 26.6], [-11.52, 2.17, 26.05], [-13.22, 5.63, 26.18], [-13.24, 2.83, 25.26], [-11.52, 0.22, 25.33]], "relaxed_positions_A": [[-7.34, 2.56, 8.1], [-9.6, 1.72, 6.77], [-8.94, 0.2, 9.0], [-6.73, 5.03, 9.28], [-6.91, 3.26, 11.48], [-9.21, 1.63, 11.48], [-9.21, 0.0, 13.78], [-6.91, 4.88, 13.78], [-6.91, 3.26, 16.08], [-9.21, 1.63, 16.08], [-9.21, 0.0, 18.39], [-6.91, 4.88, 18.39], [-7.03, 3.23, 20.66], [-9.22, 1.54, 20.78], [-9.2, 6.31, 23.01], [-6.74, 4.91, 22.9], [-2.74, 2.56, 8.1], [-5.0, 1.72, 6.77], [-4.33, 0.2, 9.0], [-2.12, 5.03, 9.28], [-2.3, 3.26, 11.48], [-4.6, 1.63, 11.48], [-4.6, 0.0, 13.78], [-2.3, 4.88, 13.78], [-2.3, 3.26, 16.08], [-4.6, 1.63, 16.08], [-4.6, 0.0, 18.39], [-2.3, 4.88, 18.39], [-2.19, 3.23, 20.66], [-4.61, 1.77, 20.57], [-4.61, 0.36, 22.85], [-2.49, 4.91, 22.9], [-11.95, 2.56, 8.1], [-0.4, 1.72, 6.77], [-13.54, 0.2, 9.0], [-11.33, 5.03, 9.28], [-11.51, 3.26, 11.48], [0.0, 1.63, 11.48], [0.0, 0.0, 13.78], [-11.51, 4.88, 13.78], [-11.51, 3.26, 16.08], [0.0, 1.63, 16.08], [0.0, 0.0, 18.39], [-11.51, 4.88, 18.39], [-11.52, 3.14, 20.58], [-13.82, 1.53, 20.78], [-0.02, 6.3, 23.01], [-11.52, 4.78, 22.87], [-2.88, 0.91, 44.42], [-1.15, 4.71, 44.39], [-1.16, 1.96, 43.49], [-2.88, 5.46, 43.66], [-2.88, 3.06, 43.05], [-1.15, 0.17, 42.63], [-2.88, 5.14, 41.57], [-1.16, 2.34, 41.33], [-1.16, 6.35, 40.6], [-2.88, 3.26, 40.76], [-2.88, 0.78, 40.09], [-1.16, 4.47, 39.79], [-2.88, 2.91, 38.66], [-1.16, 0.13, 38.34], [-1.16, 4.2, 37.73], [-2.88, 1.05, 37.79], [-2.88, 5.12, 37.18], [-1.16, 2.34, 36.86], [-2.88, 0.8, 35.73], [-1.16, 4.54, 35.42], [-1.16, 2.09, 34.8], [-2.88, 5.45, 34.87], [-2.88, 3.01, 34.25], [-1.16, 0.23, 33.93], [-2.88, 5.21, 32.8], [-1.16, 2.43, 32.49], [-1.16, 6.5, 31.87], [-2.88, 3.34, 31.94], [-2.88, 0.9, 31.32], [-1.16, 4.63, 31.0], [-2.9, 3.06, 29.88], [-1.17, 0.24, 29.56], [-1.16, 4.31, 28.92], [-2.88, 1.19, 29.02], [-2.89, 5.15, 28.29], [-1.19, 2.43, 28.11], [-2.86, 0.79, 27.0], [-1.13, 4.53, 26.58], [-1.13, 2.11, 26.03], [-2.87, 5.51, 26.06], [-2.88, 2.85, 25.37], [-1.03, 0.21, 25.18], [-6.33, 0.91, 44.42], [-4.61, 4.71, 44.39], [-4.61, 1.96, 43.49], [-6.34, 5.46, 43.66], [-6.34, 3.06, 43.05], [-4.61, 0.17, 42.63], [-6.34, 5.14, 41.57], [-4.61, 2.34, 41.33], [-4.61, 6.35, 40.6], [-6.34, 3.26, 40.76], [-6.34, 0.78, 40.09], [-4.61, 4.47, 39.79], [-6.34, 2.91, 38.66], [-4.61, 0.13, 38.34], [-4.61, 4.2, 37.73], [-6.34, 1.05, 37.79], [-6.34, 5.12, 37.18], [-4.61, 2.34, 36.86], [-6.34, 0.8, 35.73], [-4.61, 4.54, 35.42], [-4.61, 2.09, 34.8], [-6.34, 5.45, 34.87], [-6.34, 3.01, 34.25], [-4.61, 0.23, 33.93], [-6.34, 5.21, 32.8], [-4.61, 2.43, 32.49], [-4.61, 6.5, 31.87], [-6.34, 3.34, 31.94], [-6.34, 0.9, 31.32], [-4.61, 4.63, 31.0], [-6.32, 3.06, 29.89], [-4.61, 0.22, 29.54], [-4.61, 4.3, 28.93], [-6.34, 1.19, 29.02], [-6.33, 5.15, 28.3], [-4.61, 2.4, 28.08], [-6.36, 0.79, 27.0], [-4.61, 4.53, 26.54], [-4.61, 2.08, 26.03], [-6.35, 5.51, 26.06], [-6.34, 2.85, 25.37], [-4.61, 0.2, 25.16], [-9.79, 0.91, 44.42], [-8.06, 4.71, 44.39], [-8.06, 1.96, 43.49], [-9.79, 5.46, 43.66], [-9.79, 3.06, 43.05], [-8.06, 0.17, 42.63], [-9.79, 5.14, 41.57], [-8.06, 2.34, 41.33], [-8.06, 6.35, 40.6], [-9.79, 3.26, 40.76], [-9.79, 0.78, 40.09], [-8.06, 4.47, 39.79], [-9.79, 2.91, 38.66], [-8.06, 0.13, 38.34], [-8.06, 4.2, 37.73], [-9.79, 1.05, 37.79], [-9.79, 5.12, 37.18], [-8.06, 2.34, 36.86], [-9.79, 0.8, 35.73], [-8.06, 4.54, 35.42], [-8.06, 2.09, 34.8], [-9.79, 5.45, 34.87], [-9.79, 3.01, 34.25], [-8.06, 0.23, 33.93], [-9.79, 5.21, 32.8], [-8.06, 2.43, 32.49], [-8.06, 6.5, 31.87], [-9.79, 3.34, 31.94], [-9.79, 0.9, 31.32], [-8.06, 4.63, 31.0], [-9.78, 3.08, 29.88], [-8.05, 0.24, 29.56], [-8.06, 4.31, 28.92], [-9.79, 1.2, 29.07], [-9.79, 5.21, 28.34], [-8.03, 2.43, 28.11], [-9.76, 0.9, 27.07], [-8.09, 4.53, 26.58], [-8.09, 2.11, 26.03], [-9.81, 5.62, 26.16], [-9.79, 2.86, 25.29], [-8.19, 0.21, 25.19], [-13.24, 0.91, 44.42], [-11.52, 4.71, 44.39], [-11.52, 1.96, 43.49], [-13.24, 5.46, 43.66], [-13.24, 3.06, 43.05], [-11.51, 0.17, 42.63], [-13.24, 5.14, 41.57], [-11.52, 2.34, 41.33], [-11.52, 6.35, 40.6], [-13.24, 3.26, 40.76], [-13.24, 0.78, 40.09], [-11.52, 4.47, 39.79], [-13.24, 2.91, 38.66], [-11.52, 0.13, 38.34], [-11.52, 4.2, 37.73], [-13.24, 1.05, 37.79], [-13.24, 5.12, 37.18], [-11.52, 2.34, 36.86], [-13.24, 0.8, 35.73], [-11.52, 4.54, 35.42], [-11.52, 2.09, 34.8], [-13.24, 5.45, 34.87], [-13.24, 3.01, 34.25], [-11.52, 0.23, 33.93], [-13.24, 5.21, 32.8], [-11.52, 2.43, 32.49], [-11.52, 6.5, 31.87], [-13.24, 3.34, 31.94], [-13.24, 0.9, 31.32], [-11.52, 4.63, 31.0], [-13.25, 3.08, 29.88], [-11.52, 0.25, 29.58], [-11.52, 4.3, 28.92], [-13.25, 1.2, 29.07], [-13.24, 5.21, 28.34], [-11.52, 2.42, 28.13], [-13.27, 0.9, 27.07], [-11.52, 4.49, 26.61], [-11.52, 2.17, 26.04], [-13.22, 5.62, 26.16], [-13.25, 2.86, 25.29], [-11.52, 0.23, 25.33]], "largest_force_eV_per_A": 0.054}, "notes_on_the_results": {"warnings": ["Alone, the slab of AgI has rearranged, moving an atom of Ag by 1.5 Å. Its bare levels are that slab's, and the work is measured against it."]}, "run_times": ["structure search with the learned potential PET-MAD and D3 (216 atoms): 586 s on 16 vCPUs (AMD EPYC).", "r²SCAN+rVV10 potentials and edges of a bulk crystal in our DFT code, 2 runs (2 to 6 atoms): 4 to 6 s each on 16 vCPUs (AMD EPYC).", "HSE06 band edges of a bulk crystal in our DFT code, 2 runs (2 to 6 atoms): 7 to 8 s each on 16 vCPUs (AMD EPYC).", "r²SCAN+rVV10 relaxation of a slab in our DFT code, 3 runs (48 to 216 atoms): 57 to 1,620 s each on 16 vCPUs (AMD EPYC, Intel Xeon).", "r²SCAN+rVV10 single point of a slab in our DFT code, 3 runs (48 to 216 atoms): 39 to 438 s each on 16 vCPUs (AMD EPYC, Intel Xeon)."]}